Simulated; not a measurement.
{"title": "Ordered monolayers of R–SH (R = pentafluorophenyl) on bare GaN(10-10)", "method": "Plane-wave PAW DFT in VASP 6.6.1, at 0 K with no vibrations. rev-vdW-DF2 relaxed the structures, and r²SCAN+rVV10, optB88-vdW and BEEF-vdW are single points on those. The three vdW-DFs use VASP's recommended PAW datasets at 500 eV, and r²SCAN+rVV10 harder ones at 600 eV. The single points have real-space projectors, a dipole correction and on a metal a finer mesh of k-points than the relaxations. Smearing is Gaussian, of 0.15 eV on a metal and otherwise 0.03, and energies are extrapolated to none. At each density, rigid molecules with extended chains were packed from random starts, the learned potential PET-MAD-S with D3 relaxed and varied the best of those, and DFT relaxed the lowest few. The free molecule is the lowest of up to four conformers, with its chain extended. A second search on the potential began from the lowest arrangements of the heads and their protons that it had found with ethyl tails.", "known_errors": "This kind of calculation missed our marks against measured monolayers, each of which was compared at its measured density, or else at the one with the lowest energy per molecule. For 33 layers the change of work function was off by 0.5 to 0.6 eV (69 to 87%, by the functional), mostly too negative, which is about as poor as guessing one value. Only 8 of those were measured from a clean face, and there rev-vdW-DF2 was off by 0.4 eV (56%). The tilts of 22 were off by 23° (109%), mostly too large. The thicknesses of 13 were off by 18%, and the densities of 18 by 19%, both mostly too small. The energies are unchecked. A second, harder search of 55 random layers found a packing over 0.1 eV lower for 3 of them, by up to 0.3 eV (16%). It moved their changes of work function, which depend strongly on the packing, by about 0.14 eV (12%) on average, and by up to 1.6 eV. Finer k-points moved 16 layers' energies by at most 0.02 eV (0.3% on average). The layer is a perfect crystal with at most three molecules in its cell, on a flat face. So small a cell can space the heads unevenly, which overstates a layer's crowding. A real layer has disordered chains, domains and pinholes, and may rebuild the face, as thiolates do on Cu, Ag and Au by binding adatoms. The search started from the stated form of the head, with acidic protons free to move, so another form may be lower. No barrier to forming the layer, or to its falling apart, was calculated. The energies leave out the entropy that a gas loses on binding, and any solvent, so they don't by themselves say which density forms. ", "face": {"name": "bare GaN(10-10)", "made": "The slab was cut from the bulk crystal, with 4 bilayers and a bare, relaxed back. The lowest 2 are held. It keeps the lattice constants of r²SCAN+rVV10, and was relaxed again in each layer's own cell."}, "molecule": {"formula": "C₆HF₅S", "smiles": "Sc1c(F)c(F)c(F)c(F)c1F", "R": "pentafluorophenyl"}, "equation": "R–SH → RS* + H*", "notation": "* marks what is on the face, and a negative energy is downhill from the clean face and the gas. The H* is on one of the face's anions. A tilt is from the face's normal, and the thickness runs from the clean face's highest atom to each molecule's highest, both other than H, and is averaged over the cell's molecules. The change of work function is that of the vacuum level over the face, against that under the slab. It leaves out band bending.", "layers": [{"molecules_per_nm²": 4.06, "area_per_molecule_Å²": 24.7, "molecules_in_the_cell": 2, "k_points": "2×3", "energy_of_the_equation_per_molecule_eV": {"rev-vdW-DF2": -2.87, "r²SCAN+rVV10": -3.2, "optB88-vdW": -3.14, "BEEF-vdW": -2.63}, "energy_per_area_in_rev-vdW-DF2_eV_per_nm²": -11.7, "change_of_work_function_eV": {"rev-vdW-DF2": 0.87, "r²SCAN+rVV10": 0.89, "optB88-vdW": 0.91, "BEEF-vdW": 1.05}, "tilt_of_each_tail_degrees": [18, 34], "thickness_Å": 7.2, "each_molecule's_bonds_to_the_face_Å": ["S–Ga 2.42, S–Ga 2.59", "S–Ga 2.30"], "packings_relaxed_with_the_potential": 350, "DFT's_other_packings_above_it_eV_per_molecule": [0.06, 0.08]}, {"molecules_per_nm²": 3.04, "area_per_molecule_Å²": 32.9, "molecules_in_the_cell": 1, "k_points": "3×3", "energy_of_the_equation_per_molecule_eV": {"rev-vdW-DF2": -3.08, "r²SCAN+rVV10": -3.47, "optB88-vdW": -3.36, "BEEF-vdW": -2.77}, "energy_per_area_in_rev-vdW-DF2_eV_per_nm²": -9.4, "change_of_work_function_eV": {"rev-vdW-DF2": 0.46, "r²SCAN+rVV10": 0.5, "optB88-vdW": 0.47, "BEEF-vdW": 0.58}, "tilt_of_each_tail_degrees": [67], "thickness_Å": 5.7, "each_molecule's_bonds_to_the_face_Å": ["S–Ga 2.33"], "packings_relaxed_with_the_potential": 163, "DFT's_other_packings_above_it_eV_per_molecule": [0.05, 0.13]}, {"molecules_per_nm²": 2.43, "area_per_molecule_Å²": 41.1, "molecules_in_the_cell": 2, "k_points": "2×2", "energy_of_the_equation_per_molecule_eV": {"rev-vdW-DF2": -3.09, "r²SCAN+rVV10": -3.44, "optB88-vdW": -3.34, "BEEF-vdW": -2.89}, "energy_per_area_in_rev-vdW-DF2_eV_per_nm²": -7.5, "change_of_work_function_eV": {"rev-vdW-DF2": 0.4, "r²SCAN+rVV10": 0.45, "optB88-vdW": 0.41, "BEEF-vdW": 0.5}, "tilt_of_each_tail_degrees": [67, 63], "thickness_Å": 5.1, "each_molecule's_bonds_to_the_face_Å": ["S–Ga 2.29", "S–Ga 2.30"], "packings_relaxed_with_the_potential": 350, "DFT's_other_packings_above_it_eV_per_molecule": [0.0, 0.04]}], "between_the_densities": {"molecules_per_nm²_with_the_lowest_energy_per_molecule": {"rev-vdW-DF2": 2.43, "r²SCAN+rVV10": 3.04, "optB88-vdW": 3.04, "BEEF-vdW": 2.43}, "one_density_is_within_0.05_eV_of_the_lowest_in_every_method": true, "energy_of_each_added_molecule_eV": {"from 2.43 to 3.04 per nm²": {"rev-vdW-DF2": -3.1, "r²SCAN+rVV10": -3.6, "optB88-vdW": -3.5, "BEEF-vdW": -2.3}, "from 3.04 to 4.06 per nm²": {"rev-vdW-DF2": -2.2, "r²SCAN+rVV10": -2.4, "optB88-vdW": -2.5, "BEEF-vdW": -2.2}}, "note": "An added molecule's energy is a small difference between two layers, which magnifies their errors several times."}, "structure_of_one_layer": {"molecules_per_nm²": 4.06, "cell_Å": [[-8.053, 1.516, 0.0], [-0.323, -6.063, 0.0], [0.0, 0.0, 36.0]], "atoms_Å": ["Ga -1.47 -0.62 1.25 held", "N -2.65 -5.10 1.00 held", "Ga -1.55 -3.80 1.80 held", "N -2.48 -2.09 1.88 held", "Ga -0.33 -6.04 3.78 held", "N -1.26 -4.34 3.73 held", "Ga -8.21 -1.52 4.62 held", "N -1.09 -1.32 4.65 held", "Ga -6.98 -3.79 6.50", "N -7.91 -2.07 6.48", "Ga -1.56 -3.76 7.37", "N -2.48 -2.04 7.43", "Ga -8.04 1.52 9.24", "N -1.23 -4.36 9.19", "Ga -0.20 -3.05 10.19", "N -3.88 -2.81 10.17", "Ga -7.06 -3.65 1.25 held", "N -7.91 -2.07 1.00 held", "Ga -6.81 -0.77 1.80 held", "N -7.74 0.94 1.88 held", "Ga -5.59 -3.01 3.78 held", "N -6.52 -1.31 3.73 held", "Ga -5.42 -0.00 4.62 held", "N -6.68 -4.35 4.65 held", "Ga -4.19 -2.27 6.52", "N -5.12 -0.55 6.52", "Ga -6.82 -0.78 7.44", "N -7.74 0.94 7.42", "Ga -5.54 -3.02 9.32", "N -6.53 -1.32 9.32", "Ga -5.42 -0.03 10.31", "N -1.07 -1.32 10.17", "Ga -4.27 -2.13 1.25 held", "N -5.12 -0.56 1.00 held", "Ga -4.02 0.75 1.80 held", "N -5.27 -3.61 1.88 held", "Ga -2.80 -1.50 3.78 held", "N -3.73 0.21 3.73 held", "Ga -2.95 -4.55 4.62 held", "N -3.88 -2.83 4.65 held", "Ga -1.40 -0.74 6.50", "N -2.67 -5.10 6.50", "Ga -4.36 -5.30 7.46", "N -5.30 -3.59 7.44", "Ga -2.84 -1.52 9.32", "N -3.72 0.22 9.38", "Ga -2.96 -4.41 10.12", "N -6.67 -4.37 10.19", "S -1.15 -4.37 11.99", "C -1.37 -3.78 13.63", "C -1.08 -4.65 14.69", "F -0.56 -5.87 14.43", "C -1.24 -4.28 16.02", "F -0.92 -5.13 17.01", "C -1.70 -2.99 16.32", "F -1.89 -2.62 17.60", "C -1.99 -2.10 15.29", "F -2.52 -0.90 15.57", "C -1.82 -2.50 13.96", "F -2.16 -1.61 12.99", "S -5.57 -1.10 12.35", "C -5.57 0.00 13.71", "C -4.90 1.23 13.75", "F -4.27 1.69 12.63", "C -4.84 2.01 14.89", "F -4.20 3.20 14.87", "C -5.43 1.58 16.08", "F -5.36 2.34 17.18", "C -6.09 0.35 16.09", "F -6.69 -0.09 17.21", "C -6.15 -0.40 14.92", "F -6.83 -1.57 14.98", "H -1.23 -1.02 11.14", "H -6.87 -4.04 11.14"]}, "run_times": ["rev-vdW-DF2 relaxation of a molecule in VASP, with the learned potential PET-MAD-S choosing the steps (13 atoms): 239 s on 32 vCPUs (AMD EPYC).", "single points of a molecule in VASP, in rev-vdW-DF2, optB88-vdW, BEEF-vdW (13 atoms): 351 s on 32 vCPUs (AMD EPYC).", "single points of a molecule in VASP, in r²SCAN+rVV10 (13 atoms): 213 s on 32 vCPUs (AMD EPYC).", "search over packings with the learned potential PET-MAD-S and D3, 12 runs (66 to 106 atoms): 204 to 763 s each on 32 vCPUs (AMD EPYC, Intel Xeon).", "rev-vdW-DF2 relaxation in VASP, with the learned potential PET-MAD-S choosing the steps, 9 runs (74 to 106 atoms): 333 to 1,500 s each on 32 vCPUs (AMD EPYC, Intel Xeon).", "rev-vdW-DF2 relaxation in VASP, with the learned potential PET-MAD-S choosing the steps, 8 runs (32 to 48 atoms): 368 to 695 s each on 16 vCPUs (AMD EPYC).", "single points in VASP, in rev-vdW-DF2, optB88-vdW, BEEF-vdW, 3 runs (74 to 106 atoms): 1,029 to 2,318 s each on 32 vCPUs (AMD EPYC).", "single points in VASP, in r²SCAN+rVV10, 6 runs (32 to 106 atoms): 850 to 6,389 s each on 32 vCPUs (AMD EPYC).", "single points in VASP, in rev-vdW-DF2, with spin, 2 runs (74 to 106 atoms): 385 to 920 s each on 32 vCPUs (AMD EPYC).", "single points in VASP, in rev-vdW-DF2, optB88-vdW, BEEF-vdW, 3 runs (32 to 48 atoms): 716 to 1,157 s each on 16 vCPUs (AMD EPYC).", "search over packings with the learned potential PET-MAD-S and D3, 6 runs (41 to 45 atoms): 118 to 287 s each on 16 vCPUs (AMD EPYC, Intel Xeon).", "single points in VASP, in rev-vdW-DF2, with spin (45 atoms): 357 s on 16 vCPUs (Intel Xeon)."]}